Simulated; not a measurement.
{"series": "Covers on the 0.67 nm (110) film of Rh (fcc)", "what_changes": "the element on its upper face, at 9.8 atoms per nm²", "about": "These values are gathered from the members' own records, and the series may have further members that aren't given here. A pair of members is compared in the methods that have both. The methods disagree on it if two put it in opposite orders, each by more than any stated margin, and it's otherwise too close to tell if one is within that margin. Signs are counted likewise. A percentage is null where the mean size is within the margin. Agreement between methods doesn't show that they're right.", "quantities": [{"quantity": "the change in the ballistic conductance along [1-10], in % of the bare film's", "methods_and_checks": ["Plane-wave DFT in VASP, for perfect, free-standing cuts through the crystal, relaxed in r²SCAN, and scaled to each other method's lattice. The cover has one atom in each repeat of the bare film, or 9.8 per nm². It's perfectly ordered, so it changes the bands but scatters nothing. Its atoms lie 2.7 Å apart, in rows that are 3.8 Å apart and run at 0° to [1-10] and 90° to [001]. Sizes are nominal. The ballistic conductance counts the open channels at 300 K, and isn't a resistivity. It hasn't been checked against measurements."], "members": [{"member": "Cl", "note": "It has moments in r²SCAN, unlike the bulk in these runs. r²SCAN tends to overestimate a metal's moments, so they may be too large or spurious. The methods differ by over half on the largest moment, which is part of their spread. Cl atoms this close in their rows probably repel one another, so they bind more weakly than in a sparser cover, and their overlap may be much of the change in conductance.", "r²SCAN": 11.0, "PBEsol": -6.0, "RPBE": -5.0}, {"member": "F", "note": "It has moments in r²SCAN, unlike the bulk in these runs. r²SCAN tends to overestimate a metal's moments, so they may be too large or spurious. The methods differ by over half on the largest moment, which is part of their spread.", "r²SCAN": -10.0, "PBEsol": -6.0, "RPBE": -4.0}, {"member": "H", "note": "It has moments in r²SCAN, unlike the bulk in these runs. r²SCAN tends to overestimate a metal's moments, so they may be too large or spurious. The methods differ by over half on the largest moment, which is part of their spread.", "r²SCAN": -1.0, "PBEsol": -16.0, "RPBE": -11.0}, {"member": "N", "note": "It has moments in r²SCAN, unlike the bulk in these runs. r²SCAN tends to overestimate a metal's moments, so they may be too large or spurious. The methods differ by over half on the largest moment, which is part of their spread.", "r²SCAN": -12.0, "PBEsol": -25.0, "RPBE": -23.0}, {"member": "O", "note": "It has moments in r²SCAN, unlike the bulk in these runs. r²SCAN tends to overestimate a metal's moments, so they may be too large or spurious. The methods differ by over half on the largest moment, which is part of their spread.", "r²SCAN": -21.0, "PBEsol": -18.0, "RPBE": -14.0}], "agreement": {"margin": 3.0, "all methods": {"on_each_member's_sign": {"agree": 3, "disagree": 1, "too_close_to_tell": 1}, "on_each_pair's_order": {"agree": 5, "disagree": 2, "too_close_to_tell": 3}}, "PBEsol against r²SCAN": {"on_each_member's_sign": {"agree": 3, "disagree": 1, "too_close_to_tell": 1}, "on_each_pair's_order": {"agree": 5, "disagree": 2, "too_close_to_tell": 3}, "mean_difference": -7.6, "mean_absolute_difference_as_percent_of_the_mean_size": 94.5, "mean_absolute_difference_in_changes_between_members_as_percent_of_their_mean_size": 80.0}, "RPBE against r²SCAN": {"on_each_member's_sign": {"agree": 3, "disagree": 1, "too_close_to_tell": 1}, "on_each_pair's_order": {"agree": 5, "disagree": 2, "too_close_to_tell": 3}, "mean_difference": -4.8, "mean_absolute_difference_as_percent_of_the_mean_size": 90.9, "mean_absolute_difference_in_changes_between_members_as_percent_of_their_mean_size": 84.0}}}, {"quantity": "the change in the ballistic conductance along [001], in % of the bare film's", "methods_and_checks": ["Plane-wave DFT in VASP, for perfect, free-standing cuts through the crystal, relaxed in r²SCAN, and scaled to each other method's lattice. The cover has one atom in each repeat of the bare film, or 9.8 per nm². It's perfectly ordered, so it changes the bands but scatters nothing. Its atoms lie 2.7 Å apart, in rows that are 3.8 Å apart and run at 0° to [1-10] and 90° to [001]. Sizes are nominal. The ballistic conductance counts the open channels at 300 K, and isn't a resistivity. It hasn't been checked against measurements."], "members": [{"member": "Cl", "note": "It has moments in r²SCAN, unlike the bulk in these runs. r²SCAN tends to overestimate a metal's moments, so they may be too large or spurious. The methods differ by over half on the largest moment, which is part of their spread. Cl atoms this close in their rows probably repel one another, so they bind more weakly than in a sparser cover, and their overlap may be much of the change in conductance.", "r²SCAN": -14.0, "PBEsol": -11.0, "RPBE": -12.0}, {"member": "F", "note": "It has moments in r²SCAN, unlike the bulk in these runs. r²SCAN tends to overestimate a metal's moments, so they may be too large or spurious. The methods differ by over half on the largest moment, which is part of their spread.", "r²SCAN": -33.0, "PBEsol": -34.0, "RPBE": -36.0}, {"member": "H", "note": "It has moments in r²SCAN, unlike the bulk in these runs. r²SCAN tends to overestimate a metal's moments, so they may be too large or spurious. The methods differ by over half on the largest moment, which is part of their spread.", "r²SCAN": -21.0, "PBEsol": -24.0, "RPBE": -24.0}, {"member": "N", "note": "It has moments in r²SCAN, unlike the bulk in these runs. r²SCAN tends to overestimate a metal's moments, so they may be too large or spurious. The methods differ by over half on the largest moment, which is part of their spread.", "r²SCAN": -27.0, "PBEsol": -18.0, "RPBE": -20.0}, {"member": "O", "note": "It has moments in r²SCAN, unlike the bulk in these runs. r²SCAN tends to overestimate a metal's moments, so they may be too large or spurious. The methods differ by over half on the largest moment, which is part of their spread.", "r²SCAN": -49.0, "PBEsol": -33.0, "RPBE": -35.0}], "agreement": {"margin": 3.0, "all methods": {"on_each_member's_sign": {"agree": 5, "disagree": 0}, "on_each_pair's_order": {"agree": 8, "disagree": 1, "too_close_to_tell": 1}}, "PBEsol against r²SCAN": {"on_each_member's_sign": {"agree": 5, "disagree": 0}, "on_each_pair's_order": {"agree": 8, "disagree": 1, "too_close_to_tell": 1}, "mean_difference": 4.8, "mean_absolute_difference_as_percent_of_the_mean_size": 22.2, "mean_absolute_difference_in_changes_between_members_as_percent_of_their_mean_size": 58.5}, "RPBE against r²SCAN": {"on_each_member's_sign": {"agree": 5, "disagree": 0}, "on_each_pair's_order": {"agree": 8, "disagree": 1, "too_close_to_tell": 1}, "mean_difference": 3.4, "mean_absolute_difference_as_percent_of_the_mean_size": 20.1, "mean_absolute_difference_in_changes_between_members_as_percent_of_their_mean_size": 53.7}}}]}